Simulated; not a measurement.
{"title": "Diffusion of Ir through NbC, as an interstitial", "series": ["Guests in NbC, between the sites", "Ir in conducting carbides, between the sites"], "method": "Plane-wave PAW DFT in our DFT code, in a neutral periodic cell of the ideal crystal, of fixed size, at 0 K, with no zero-point energy or spin–orbit coupling. The learned potential PET-OMat-S 1.0 proposed starting structures, and gives none of the values. r²SCAN relaxed them with quicker settings: a 2×2×2 k-mesh, a smearing of 0.2 eV, coarser grids, larger cores for a host's late metals, and plane waves that fade out around 390 eV. r²SCAN's energies are single points at those structures, on a 5×5×5 mesh (interpolated from a coarser one) with that cutoff at 570 eV and a search for lower electronic and magnetic states, and are extrapolated from a smearing of 0.1 eV to none. PBEsol, RPBE and optB86b-vdW gave single points on the coarse mesh, with spin only where r²SCAN has moments and with those structures stretched to each one's own lattice, and take r²SCAN's correction for the mesh.", "search": "The potential found 11 forms and tried 87 paths between them. r²SCAN then made 13 relaxations, screened the saddles that could matter by single points, and made 7 climbing-image elastic bands, from bent starts. No saddle's vibrations were calculated. The search lets the guest push out a host atom that stays near, but adds no other defect to the ideal crystal. This is diffusion through the perfect lattice, while in a real film grain boundaries are often much faster.", "definitions": "The migration barrier is the highest saddle of the lowest path found on which the guest can travel without end, over the defect's lowest form. The highest saddle over the guest's own element is the solution energy plus the barrier. The guest comes from face-centred cubic Ir. The host's formation energy takes its carbon from diamond. A relaxation volume is by how much the defect would swell a free crystal, and directions are on the conventional cell's three axes.", "known_errors": "Interstitials' barriers in compounds haven't been checked against measurements. In tests, a final mesh 1.6 times as dense moved 9 barriers by 0.01 eV on average (0.4% of their size, and 0.03 eV at most), and 21 vacancies' formation energies by 0.03 eV on average (1.4% of their size, and 0.13 eV at most). Cells of twice the size moved 14 barriers by 0.09 eV on average (3.0% of their size, and 0.39 eV at most), and 12 vacancies' formation energies by 0.07 eV on average (2.3% of their size, and 0.29 eV at most). VASP in our DFT code's place moved 7 barriers by 0.01 eV on average (0.3% of their size, and 0.02 eV at most), and 4 vacancies' formation energies by 0.01 eV on average (0.3% of their size, and 0.02 eV at most). The search can miss a lower path or form. Of 53 routes that a test searched again, twice as hard and with other potentials, 4 ended with a saddle or a resting form over 0.1 eV lower, and 2 with one that much higher, by up to 23% of the barrier. ", "host": {"name": "NbC", "structure": "rock salt", "space_group": "Fm-3m (225)", "r²SCAN lattice constants, Å": [4.482, 4.482, 4.482], "r²SCAN bulk modulus, GPa": 311, "supercell": "128 sites, at least 12.68 Å from their images", "formation energy, eV per atom": {"r²SCAN": -0.69, "PBEsol": -0.63, "RPBE": -0.61, "optB86b-vdW": -0.65}, "r²SCAN mean Bader charges, e": {"Nb": 1.85, "C": -1.85}, "r²SCAN chemical potentials, in eV from the pure elements'": {"Nb-rich (where C vacancies cost nothing)": {"Nb": -1.32, "C": -0.06}, "C-rich": {"Nb": -1.38, "C": 0.0}}}, "values": {"migration barrier, eV": {"r²SCAN": 1.75, "PBEsol": 2.19, "RPBE": 1.9, "optB86b-vdW": 2.0}, "solution energy, eV": {"r²SCAN": 7.91, "PBEsol": 7.88, "RPBE": 7.63, "optB86b-vdW": 7.87}, "highest saddle over the guest's own element, eV": {"r²SCAN": 9.67, "PBEsol": 10.07, "RPBE": 9.53, "optB86b-vdW": 9.87}, "directions": "That barrier is for travel in all three dimensions.", "with the guest never resting on a host atom's site": {"lowest such form over the lowest of all, eV": {"r²SCAN": 0.16, "PBEsol": 0.65, "RPBE": 0.34, "optB86b-vdW": 0.51}, "migration barrier from that form, eV": {"r²SCAN": 1.59, "PBEsol": 1.54, "RPBE": 1.56, "optB86b-vdW": 1.49}}, "agreement": "r²SCAN, PBEsol, RPBE and optB86b-vdW put the migration barrier from 1.75 to 2.19 eV, a spread of 25% of r²SCAN's value."}, "rates": {"about": "Each is log₁₀ of a rate in s⁻¹, as ν exp(−E/kT) with that functional's energy. ν is 2.7 THz, the frequency in a sine-shaped well of the limiting hop's r²SCAN height, length and mass. That leaves out the entropy and the number of equivalent hops, which can add two or more decades, and an error of 0.1 eV is 0.75 decades at 400 °C.", "one interstitial's passages over the highest saddle": {"100 °C": {"r²SCAN": -11.2, "PBEsol": -17.1, "RPBE": -13.2, "optB86b-vdW": -14.5}, "400 °C": {"r²SCAN": -0.7, "PBEsol": -4.0, "RPBE": -1.8, "optB86b-vdW": -2.5}, "800 °C": {"r²SCAN": 4.2, "PBEsol": 2.1, "RPBE": 3.5, "optB86b-vdW": 3.0}}}, "the lowest form, in r²SCAN": {"form": "The guest is on a site of C, 0.09 Å from its centre. An atom of C (2.1 Å from the guest) lies off the sites, 1.51 Å from an atom of C.", "guest's nearest atoms' distances, Å": {"C": [2.07], "Nb": [2.45, 2.45, 2.48, 2.48, 2.52, 2.55]}, "guest's Bader charge, e": -1.17, "guest's Bader volume, Å³": 17.6, "guest's moment, μB": 0.0, "relaxation volume, Å³": 21.5, "atoms around the guest (x y z from it, Å)": "C 0.98 1.53 0.98; Nb -0.01 -0.10 -2.45; Nb -2.45 -0.10 -0.01; Nb 0.03 -0.17 2.48; Nb 2.48 -0.17 0.03; Nb -0.01 -2.52 -0.01; Nb -0.28 2.52 -0.28; C 2.06 2.16 0.13; C 0.13 2.16 2.06; C 2.25 -0.08 -2.25; C -2.25 -0.08 2.25; C -2.28 -0.09 -2.28; C -0.04 2.20 -2.36; C -2.36 2.20 -0.04; C 2.25 -2.35 0.00; C 0.00 -2.35 2.25; C 0.00 -2.34 -2.27; C -2.27 -2.34 0.00; C 2.33 -0.15 2.33"}, "the highest saddle, in r²SCAN": {"on a hop in which": "the guest moves 2.24 Å", "guest's nearest atoms' distances, Å": {"C": [1.93, 1.93], "Nb": [2.17, 2.42]}, "guest's Bader charge, e": -0.33, "guest's Bader volume, Å³": 14.6, "guest's moment, μB": 0.0, "relaxation volume, Å³": 25.5, "atoms around the guest (x y z from it, Å)": "C 0.99 1.66 0.01; C -1.66 -0.99 -0.01; Nb 1.53 -1.53 0.00; Nb -1.71 1.71 0.00; C 0.97 -0.97 2.21; C 0.97 -0.97 -2.21; Nb -1.40 -0.89 -2.22; Nb 0.89 1.40 2.22; Nb -1.39 -0.89 2.23; Nb 0.89 1.39 -2.23; C -1.41 1.41 -2.24; C -1.41 1.41 2.24; Nb -1.39 -3.20 0.01; Nb 3.20 1.39 -0.01"}, "path": {"about": "Energies here are r²SCAN's with the quicker settings, over form A, which is the lowest with the final ones. These hops can be repeated without end, and each round advances the guest by 2.24 Å along [0 0 1] on average.", "forms": {"A": {"energy, eV": 0.0, "form": "The guest is on a site of C, 0.09 Å from its centre. An atom of C (2.1 Å from the guest) lies off the sites, 1.51 Å from an atom of C."}, "B": {"energy, eV": 0.29, "form": "The guest lies off the sites, 1.91 Å from the nearest."}}, "hops": [{"from": "B", "to": "B", "in which": "the guest moves 2.24 Å", "top, eV": 1.7}]}, "notes_on_the_results": {"doubts": ["In PBEsol and RPBE, unlike r²SCAN, this ideal crystal would gain by forming vacancies or its elements at any chemical potentials, so they have no values at the limits. In PBEsol that may come only from a slight distortion of the perfect supercell."]}, "run_times": ["r²SCAN relaxation of the perfect supercell, in our DFT code (128 atoms): 99 s on 16 vCPUs (AMD EPYC).", "r²SCAN single points at the full cutoff, on the fine mesh with a search for lower electronic states, and on the coarse mesh, in our DFT code, 5 runs (128 to 129 atoms): 32 to 48 s each on one H100.", "single points in PBEsol, RPBE, optB86b-vdW, in our DFT code, 2 runs (128 to 129 atoms): 15 to 29 s each on one H100.", "relaxations of a reference crystal or molecule in each functional, in our DFT code, 8 runs (1 to 8 atoms): 7 to 19 s each on 8 vCPUs (AMD EPYC, AMD EPYC 9755).", "a search for forms and paths with the learned potential PET-OMat-S 1.0, which only proposes structures (129 atoms): 1,261 s on 8 vCPUs (AMD EPYC).", "a stretch of the search for the lowest path, which is many r²SCAN relaxations and elastic bands, in our DFT code (129 atoms): 171 s on one H100."]}